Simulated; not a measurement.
{"formula": "Sc6Ni16Ga7", "space_group": "Fm-3m", "property": "orbital make-up of the electronic states", "method": {"name": "r²SCAN, with Löwdin's projections of the states", "program": "our DFT code", "known_error": "In our tests on 61 crystals, our DFT code and VASP agreed within 0.05 eV on a centre and 1 point on a share nine times in ten, but another choice of orbitals often changes a share by 10 to 60% of itself, and typically moves a centre by 0.1 eV, or by 0.3 for an early metal's d and 0.7 for a metal's p."}, "notes": ["Our DFT code projects the states on free atoms' orbitals, made orthogonal by Löwdin's method, and our own script averages over energy, so counts and shares are approximate.", "A shell's centre is the mean energy of the middle 80% of its filled states, over all its element's atoms, and its marks are the means around their 10% and 90% points. Its count includes its share of the bonds, so a formally empty shell has one too.", "Energies are from the Fermi level, and states are counted down to −12 eV, or −17 for Sc 3d, Ga 4s and Ga 4p. A shell may have gaps between its marks, so its centre is a mean and needn't be a level. Weight in a distant band can pull a mark far out, and the centre too.", "Densities of states are of both spins, and are converged to about 5%, except beside narrow peaks and in dips. Those at the Fermi level are averaged over about 0.1 eV, so beside a steep edge they take in its tail.", "The rest of the states lies in shells that aren't named, such as most elements' outer s, or in no orbital, as between the atoms. Most metals' empty p shells aren't projected on, so their neighbours' counts and shares take in part of that weight.", "The d shell of Sc is wide enough to take in part of the neighbours' states, so its weight in the filled states and at the Fermi level can be too high."], "values": {"filled_shells": {"Sc 3d": {"electrons_per_atom": 1.8, "centre_eV": -2.13, "lower_mark_eV": -5.5, "upper_mark_eV": -0.3}, "Ni 3d": {"electrons_per_atom": 8.9, "centre_eV": -2.02, "lower_mark_eV": -3.5, "upper_mark_eV": -0.9}, "Ga 4s": {"electrons_per_atom": 1.2, "centre_eV": -7.59, "lower_mark_eV": -9.3, "upper_mark_eV": -3.6}, "Ga 4p": {"electrons_per_atom": 2.8, "centre_eV": -3.56, "lower_mark_eV": -5.9, "upper_mark_eV": -0.9}}, "states_at_the_fermi_level_per_eV_per_atom": 0.77, "mean_states_per_eV_per_atom_in_ranges_from_the_fermi_level": {"−1.5 to 0 eV": 1.22, "−0.3 to 0 eV": 0.75, "0 to 0.3 eV": 0.74, "0 to 1.5 eV": 0.54}, "shares_at_the_fermi_level_percent": {"Ni 3d": 52, "Sc 3d": 21, "Ga 4p": 15, "Ga 4s": 1, "the rest": 11}, "states_at_the_fermi_level_per_eV_per_atom_of_its_element": {"Sc 3d": 0.77, "Ni 3d": 0.73, "Ga 4s": 0.04, "Ga 4p": 0.49}}, "structure": {"cell": {"a": 11.603}, "sites": [["Sc", "24e", 0.2837, 0, 0], ["Ni", "32f", 0.1216, 0.1216, 0.1216], ["Ni", "32f", 0.3294, 0.3294, 0.3294], ["Ga", "4a", 0, 0, 0], ["Ga", "24d", 0, 0.25, 0.25]], "relaxed_in": "r²SCAN", "starting_structure": "a guess, made by putting other elements into another crystal's structure, and relaxing or resizing it with learned potentials"}, "ground_state": {"method": "r²SCAN", "program": "our DFT code", "energy_above_hull_meV_per_atom": 0, "magnetic_order": "none"}, "notes_on_the_results": {"notes": ["Within 1.5 eV of the Fermi level the density of states, per eV and atom and averaged over about 0.1 eV, is highest (3.17) at the lower end of that range. Within 1.5 eV of the Fermi level it is lowest (0.31) at +1.30 eV."]}, "run_times": {"this_property": ["Our DFT code, r²SCAN single point with density of states (29 atoms, 6×6×6 k-mesh, 10×10×10 k-mesh for the density of states): 89 s on 16 vCPUs (Intel Xeon)."]}}